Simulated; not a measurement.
{"material": "P-3m1 Co₂AlSi₂(11-20) on F-43m GaP(110)", "family": "metals on semiconductors and insulators", "design": {"substrate": "GaP", "film": "Co2AlSi2", "fit": 1}, "method": "One abrupt interface between two stoichiometric slabs in vacuum, at 0 K, with the film strained to the substrate. Indices are on the axes of each space group's standard setting. Each crystal was relaxed beforehand in r²SCAN+rVV10 in VASP. The learned potential PET-MAD ranked its faces and endings, and with D3 chose the arrangement, and but for magnetic metals and some other magnets set the film's thinning and inner displacements and each slab's far face, which DFT holds as they are. r²SCAN+rVV10 in our DFT code (PAW, 480 eV, dipole correction) relaxed up to 6 Å on each side of the interface, and the same atoms of each slab alone, for up to three pairs of endings. The values are those of the pair with the highest work of separation less the cost of its two cuts, which is the potential's less what the bare slabs gain in DFT. Band edges are those of the unstrained bulk crystals in HSE06, plus any spin–orbit shift from r²SCAN in VASP, lined up by the atoms' potentials in each slab's middle, and followed to the interface along any field there.", "check_against_measurements": {"summary": "The barriers were compared with published measurements on 249 pairs, whatever face was measured and with a pair's two barriers related by its measured gap, and were 0.45 eV off for electrons and 0.53 for holes (root mean square), with the largest misses on wide gaps. Their differences between two substrates under one metal beat predicting none, though for electrons only narrowly without the gaps of over 5 eV, but those between two metals on one substrate didn't: they were 0.44 eV off against 0.38, though 70% of those measured at 0.2 eV or more had the right sign. The works were compared with those of 62 pairs, mostly from liquid drops on ceramics or glass and then raised by 28% (the median by which the solid metals' calculated surface energies exceed their liquids' measured surface tensions), and were 0.76 J/m² too high on average, most of all on nitrides, SiC and diamond, and their differences were worse than predicting none (1.04 against 0.54 J/m²). The dipole is unchecked. Where two metals' barriers were calculated to differ by 0.65 eV or more, the measured difference was typically a third of that, so a ranking of metals is the calculation's, and may not hold in real contacts. The 25 electron barriers that were calculated at 0.6 eV or less, with 1.5 eV or more for holes, were 0.5 eV too low on average. About a fifth of the library was added after this comparison: most of its magnets, ordered alloys and semimetals, every crystal of over 24 atoms, and those with Pr, Nd or a noble gas. Eleven electron barriers with those metals, seven of them Cr's, were then 0.77 eV off, or 0.43 without Cr on BN, which was 2.2 eV too low. Three more were stopped unfinished.", "properties": {"electron barrier": {"bar": "missed, with an error in a change of substrate of 0.63 eV, against a bar of 0.40 and 1.31 for predicting no change", "least_change_taken_as_resolved": "0.65 eV"}, "hole barrier": {"bar": "missed, with an error in a change of substrate of 0.80 eV, against a bar of 0.40 and 1.71 for predicting no change", "least_change_taken_as_resolved": "0.8 eV"}}, "failed": {"a barrier's change between two metals on one substrate": "an error of 0.44 eV, against a bar of 0.40 and 0.38 for predicting no change", "work of separation": "an error in a change of 1.04 J/m², against a bar of 0.45 and 0.54 for predicting no change"}}, "known_limit": "Against measurements of liquid metals on crystals with a gap, this method's works of separation did worse than predicting no change. They are those of ideal, clean faces, and can be many times the measured ones, above all on diamond, SiC and nitrides. Our DFT code often warns that a k-mesh, which is shifted off Γ, lacks the crystal's symmetry. For 107 bulk crystals with that warning, the HSE06 gaps were within 0.1 eV of VASP's. Its effect on the slabs is untested.", "warnings": ["Nothing tests how far the two crystals would react in time, or whether this interface could be grown. Other faces, endings or oxygen contents can give very different values."], "substrate": {"formula": "GaP", "space_group": "F-43m", "lattice_lengths_A": [5.434, 5.434, 5.434], "face": "(110)", "cells_in_the_ending": 1, "outer_planes_before_relaxing": "GaP, GaP at 1.9 Å", "on_the_relaxed_bare_face": "each element's outermost atom lies at a depth of 0.0 Å for P and 0.6 Å for Ga", "hse06_gap_eV": 2.21, "r2scan_rvv10_gap_without_spin_orbit_coupling_eV": 1.79, "spin_orbit_coupling_included": true, "bare_ionisation_energy_eV": 5.75, "bare_electron_affinity_eV": 3.53}, "film": {"formula": "Co2AlSi2", "space_group": "P-3m1", "lattice_lengths_A": [3.884, 3.884, 4.58], "face": "(11-20)", "cells_in_the_ending": 1, "outer_planes_before_relaxing": "Co₂AlSi₂, Co₂AlSi₂ at 1.9 Å", "on_the_relaxed_bare_face": "each element's outermost atom lies at a depth of 0.0 Å for Al, 0.2 Å for Co and 0.2 Å for Si", "note": "The lattice lengths are the unstrained crystal's, and the bare levels the strained film's.", "bare_work_function_eV": 5.0}, "fit": "2 cells of Co₂AlSi₂(11-20) on 3 of GaP(110), with [1-100] along [1-1-2], in 62.6 Å² and 120 atoms; the film is strained by +2.8% and −1.1% in the plane and −0.4% along its normal", "values": {"electron_barrier_eV": 1.15, "hole_barrier_eV": 1.06, "work_of_separation_J_per_m2": 1.82, "shortest_distance_across_A": 2.22, "interface_dipole_eV": 0.31}, "standard_errors": {}, "definitions": {"electron_barrier_eV": "The substrate's conduction edge less the Fermi level.", "hole_barrier_eV": "The Fermi level less the substrate's valence edge.", "work_of_separation_J_per_m2": "The energy to part the interface into two relaxed slabs, with the film still strained.", "shortest_distance_across_A": "The shortest distance between an atom of the substrate and one of the film.", "interface_dipole_eV": "How far joining raises the film's levels against the substrate's, from where a common vacuum level puts them."}, "search": ["the learned potential PET-MAD, with D3's dispersion, relaxed 32 placings, and has a work of separation of 1.89 J/m² for this one", "GaP ends, before relaxing and in one cell of its face, in GaP, GaP at 1.9 Å", "Co₂AlSi₂ ends, before relaxing and in one cell of its face, in Co₂AlSi₂, Co₂AlSi₂ at 1.9 Å"], "other_endings": [], "bonding": "shortest distance across 2.22 Å (Co–P, the film's atom first); contacts within 1.17 times their covalent radii and 0.7 Å of both atoms' shortest: Co–P 4.8 per nm² at 2.22–2.61 Å, Al–P 1.6 per nm² at 2.32 Å, Si–P 1.6 per nm² at 2.35 Å, Co–Ga 6.4 per nm² at 2.39–2.85 Å, Si–Ga 3.2 per nm² at 2.58–2.71 Å, Al–Ga 1.6 per nm² at 2.75 Å", "structure": {"cell_A": [[3.843, 5.434, 0.0], [-7.685, 5.434, 0.0], [0.0, 0.0, 43.2]], "symbols": "Ga P Ga P Ga P Ga P Ga P Ga P Ga P Ga P Ga P Ga P Ga P Ga P Ga P Ga P Ga P Ga P Ga P Ga P Ga P Ga P Ga P Ga P Ga P Ga P Ga P Ga P Ga P Ga P Ga P Ga P Co Co Al Si Si Co Co Al Si Si Co Co Al Si Si Co Co Al Si Si Co Co Al Si Si Co Co Al Si Si Co Co Al Si Si Co Co Al Si Si Co Co Al Si Si Co Co Al Si Si Co Co Al Si Si Co Co Al Si Si", "substrate_atoms": 60, "positions_from_the_learned_potential_A": [[-1.93, 7.77, 7.55], [-3.85, 6.64, 6.95], [-3.84, 5.44, 9.0], [-5.77, 4.08, 9.09], [-1.92, 8.14, 11.02], [-3.84, 6.77, 10.98], [-3.84, 5.43, 12.92], [-1.92, 9.51, 12.92], [-1.92, 8.15, 14.84], [-3.84, 6.79, 14.84], [-3.84, 5.43, 16.76], [-1.92, 9.51, 16.76], [-1.92, 8.15, 18.68], [-3.84, 6.79, 18.68], [-3.83, 5.44, 20.61], [-5.76, 4.09, 20.63], [-1.93, 8.19, 22.57], [-3.83, 6.8, 22.53], [-3.8, 5.56, 24.51], [-5.64, 4.02, 24.62], [-5.77, 7.77, 7.55], [-0.01, 1.2, 6.95], [-0.0, 0.0, 9.0], [1.92, 4.08, 9.09], [-5.76, 8.14, 11.02], [-0.0, 1.34, 10.98], [0.0, 0.0, 12.92], [1.92, 4.08, 12.92], [1.92, 2.72, 14.84], [0.0, 1.36, 14.84], [0.0, 0.0, 16.76], [1.92, 4.08, 16.76], [1.92, 2.72, 18.68], [0.0, 1.36, 18.68], [-3.86, 10.84, 20.57], [1.9, 4.06, 20.59], [-5.78, 8.06, 22.45], [-0.02, 1.29, 22.51], [3.65, 5.25, 24.3], [1.78, 3.89, 24.36], [-1.93, 2.34, 7.55], [-0.01, 6.64, 6.95], [-0.0, 5.44, 9.0], [-1.92, 4.08, 9.09], [-1.92, 2.7, 11.02], [-0.0, 6.77, 10.98], [0.0, 5.43, 12.92], [-1.92, 4.08, 12.92], [-1.92, 2.72, 14.84], [0.0, 6.79, 14.84], [0.0, 5.43, 16.76], [-1.92, 4.08, 16.76], [-1.92, 2.72, 18.68], [-0.0, 6.79, 18.68], [0.01, 5.45, 20.59], [-1.9, 4.1, 20.58], [-1.9, 2.74, 22.47], [0.01, 6.88, 22.47], [0.14, 5.65, 24.41], [-1.84, 4.24, 24.31], [-1.43, 3.96, 36.04], [-0.04, 0.32, 36.04], [-4.57, 8.93, 36.25], [0.44, 2.6, 36.02], [-1.91, 1.68, 36.01], [0.53, 6.65, 34.15], [1.84, 3.06, 34.15], [-6.5, 6.21, 34.14], [2.42, 5.34, 34.21], [-0.05, 4.37, 34.21], [-1.39, 3.95, 32.23], [-0.09, 0.32, 32.23], [-4.58, 8.93, 32.23], [0.5, 2.65, 32.25], [-1.96, 1.63, 32.25], [0.53, 6.67, 30.31], [1.84, 3.04, 30.3], [-6.45, 6.19, 30.32], [2.42, 5.35, 30.32], [-0.05, 4.36, 30.32], [-1.41, 3.92, 28.35], [-0.04, 0.34, 28.4], [-4.54, 8.94, 28.38], [0.52, 2.6, 28.44], [-1.97, 1.64, 28.45], [0.47, 6.58, 26.58], [1.9, 3.1, 26.42], [-6.58, 6.37, 26.35], [2.41, 5.41, 26.66], [0.09, 4.39, 26.8], [-5.27, 6.68, 36.04], [-3.89, 3.04, 36.04], [-0.73, 6.21, 36.25], [-3.4, 5.32, 36.02], [-5.76, 4.4, 36.01], [-3.32, 9.37, 34.15], [-2.0, 5.78, 34.15], [-2.66, 3.49, 34.14], [-1.42, 8.06, 34.21], [-3.89, 7.09, 34.21], [-5.23, 6.67, 32.23], [-3.93, 3.04, 32.23], [-0.74, 6.21, 32.23], [-3.35, 5.36, 32.25], [-5.81, 4.35, 32.25], [-3.29, 9.38, 30.3], [-2.02, 5.75, 30.3], [-2.7, 3.51, 30.3], [-1.43, 8.08, 30.29], [-3.88, 7.08, 30.3], [-5.22, 6.69, 28.34], [-3.94, 3.06, 28.29], [-0.84, 6.24, 28.41], [-3.35, 5.33, 28.31], [-5.79, 4.39, 28.33], [-3.27, 9.46, 26.39], [-2.03, 5.73, 26.37], [-2.42, 3.2, 26.29], [-1.41, 7.98, 26.43], [-3.85, 7.14, 26.52]], "relaxed_positions_A": [[-1.93, 7.77, 7.55], [-3.85, 6.64, 6.95], [-3.84, 5.44, 9.0], [-5.77, 4.08, 9.09], [-1.92, 8.14, 11.02], [-3.84, 6.77, 10.98], [-3.84, 5.43, 12.92], [-1.92, 9.51, 12.92], [-1.92, 8.15, 14.84], [-3.84, 6.79, 14.84], [-3.84, 5.43, 16.76], [-1.92, 9.51, 16.76], [-1.92, 8.15, 18.68], [-3.84, 6.79, 18.68], [-3.83, 5.44, 20.62], [-5.76, 4.09, 20.62], [-1.93, 8.2, 22.58], [-3.83, 6.8, 22.54], [-3.78, 5.55, 24.53], [-5.63, 4.01, 24.65], [-5.77, 7.77, 7.55], [-0.01, 1.2, 6.95], [-0.0, 0.0, 9.0], [1.92, 4.08, 9.09], [-5.76, 8.14, 11.02], [-0.0, 1.34, 10.98], [0.0, 0.0, 12.92], [1.92, 4.08, 12.92], [1.92, 2.72, 14.84], [0.0, 1.36, 14.84], [0.0, 0.0, 16.76], [1.92, 4.08, 16.76], [1.92, 2.72, 18.68], [0.0, 1.36, 18.68], [-3.86, 10.83, 20.58], [1.9, 4.05, 20.6], [-5.8, 8.05, 22.46], [-0.03, 1.28, 22.52], [3.66, 5.19, 24.29], [1.74, 3.9, 24.35], [-1.93, 2.34, 7.55], [-0.01, 6.64, 6.95], [-0.0, 5.44, 9.0], [-1.92, 4.08, 9.09], [-1.92, 2.7, 11.02], [-0.0, 6.77, 10.98], [0.0, 5.43, 12.92], [-1.92, 4.08, 12.92], [-1.92, 2.72, 14.84], [0.0, 6.79, 14.84], [0.0, 5.43, 16.76], [-1.92, 4.08, 16.76], [-1.92, 2.72, 18.68], [0.0, 6.79, 18.68], [0.0, 5.44, 20.6], [-1.91, 4.08, 20.58], [-1.91, 2.71, 22.47], [-0.01, 6.86, 22.47], [0.08, 5.63, 24.43], [-1.88, 4.18, 24.3], [-1.42, 3.98, 36.08], [-0.04, 0.34, 36.08], [-4.56, 8.94, 36.28], [0.45, 2.62, 36.05], [-1.9, 1.7, 36.05], [0.54, 6.67, 34.19], [1.85, 3.08, 34.19], [-6.49, 6.23, 34.18], [2.43, 5.36, 34.25], [-0.04, 4.39, 34.25], [-1.38, 3.97, 32.26], [-0.08, 0.34, 32.26], [-4.57, 8.95, 32.27], [0.5, 2.66, 32.28], [-1.96, 1.65, 32.28], [0.54, 6.69, 30.34], [1.85, 3.06, 30.34], [-6.44, 6.21, 30.35], [2.43, 5.36, 30.36], [-0.04, 4.38, 30.36], [-1.39, 3.94, 28.39], [-0.03, 0.35, 28.44], [-4.54, 8.96, 28.4], [0.52, 2.61, 28.49], [-1.96, 1.65, 28.49], [0.49, 6.58, 26.58], [1.9, 3.11, 26.42], [-6.56, 6.38, 26.4], [2.41, 5.42, 26.71], [0.11, 4.39, 26.85], [-5.26, 6.69, 36.08], [-3.88, 3.05, 36.08], [-0.72, 6.23, 36.28], [-3.4, 5.33, 36.05], [-5.75, 4.42, 36.05], [-3.31, 9.38, 34.19], [-1.99, 5.79, 34.19], [-2.65, 3.51, 34.18], [-1.41, 8.08, 34.25], [-3.88, 7.1, 34.25], [-5.22, 6.69, 32.26], [-3.92, 3.05, 32.26], [-0.73, 6.23, 32.27], [-3.34, 5.38, 32.28], [-5.8, 4.36, 32.28], [-3.28, 9.4, 30.33], [-2.01, 5.76, 30.33], [-2.69, 3.53, 30.33], [-1.42, 8.09, 30.33], [-3.87, 7.09, 30.34], [-5.2, 6.71, 28.36], [-3.92, 3.07, 28.3], [-0.83, 6.26, 28.44], [-3.34, 5.35, 28.34], [-5.78, 4.39, 28.37], [-3.28, 9.51, 26.39], [-2.01, 5.77, 26.37], [-2.45, 3.26, 26.35], [-1.4, 8.0, 26.46], [-3.85, 7.17, 26.54]], "largest_force_eV_per_A": 0.035}, "run_times": ["structure search with the learned potential PET-MAD and D3 (120 atoms): 364 s on 16 vCPUs (AMD EPYC).", "r²SCAN+rVV10 potentials and edges of a bulk crystal in our DFT code (2 atoms): 3 s on 16 vCPUs (AMD EPYC).", "HSE06 band edges of a bulk crystal in our DFT code (2 atoms): 8 s on 16 vCPUs (Intel Xeon).", "r²SCAN+rVV10 relaxation of a slab in our DFT code, 3 runs (60 to 120 atoms): 27 to 410 s each on 16 vCPUs (Intel Xeon).", "r²SCAN+rVV10 single point of a slab in our DFT code, 3 runs (60 to 120 atoms): 75 to 444 s each on 16 vCPUs (AMD EPYC, Intel Xeon)."]}